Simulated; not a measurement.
{"series": "Adsorption of the secondary amines on bare C54-TiSi₂(001)", "what_changes": "the alkyl groups", "about": "These values are gathered from the members' own records, and the series may have further members that aren't given here. A pair of members is compared in the methods that have both. The methods disagree on it if two put it in opposite orders, each by more than any stated margin, and it's otherwise too close to tell if one is within that margin. Signs are counted likewise. A percentage is null where the mean size is within the margin. Agreement between methods doesn't show that they're right.", "quantities": [{"quantity": "adsorption energy, in eV", "methods_and_checks": ["Plane-wave PAW DFT, with one adsorbate in a periodic slab's cell. A learned potential proposed the poses, r²SCAN+rVV10 relaxed the best, and the other functionals took its lowest structure, which they relaxed again on metals and left as it was elsewhere, so another form may be lower in them. Each value is for the lowest structure found in which the adsorbate stays whole, counted from the clean slab and the free adsorbate, and is negative for binding. A member that reacted in every start, or in effect in its lowest structure, is missing. Reactions weren't searched for and no barrier was calculated, so a member with no remark on a lower product may be only metastable too. Members can also differ in their cell, as each one's coverage shows, and unlike surfaces in their slab's thickness and in how fully they're ended."], "members": [{"member": "HNMe2", "note": "0.6 per nm²; N bonded to the surface's Ti at 2.29 Å; counted from a metastable form of the clean slab; its class is unchecked against measurements", "r²SCAN+rVV10": -1.48, "rev-vdW-DF2": -1.4}, {"member": "HNEtMe", "note": "0.6 per nm²; N bonded to the surface's Ti at 2.31 Å; counted from a metastable form of the clean slab; its class is unchecked against measurements", "r²SCAN+rVV10": -1.45, "rev-vdW-DF2": -1.38}, {"member": "HNEt2", "note": "0.6 per nm²; N bonded to the surface's Ti at 2.30 Å; counted from a metastable form of the clean slab; its class is unchecked against measurements", "r²SCAN+rVV10": -1.43, "rev-vdW-DF2": -1.37}], "agreement": {"margin": 0.05, "rev-vdW-DF2 against r²SCAN+rVV10": {"on_each_member's_sign": {"agree": 3, "disagree": 0}, "on_each_pair's_order": {"agree": 0, "disagree": 0, "too_close_to_tell": 3}, "mean_difference": 0.07, "mean_absolute_difference_as_percent_of_the_mean_size": 4.8, "mean_absolute_difference_in_changes_between_members_as_percent_of_their_mean_size": null}}}]}